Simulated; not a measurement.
{"formula": "Ti13Ge3", "space_group": "Pmm2", "property": "magnetic ground state among collinear orders", "method": {"name": "r²SCAN", "program": "dft", "known_error": "On metals with no moment on V to Ni or in an f shell in our tests, it told rightly whether a magnet has a net moment or is an antiferromagnet in 4 of 7, gave moments to 7 of 18 that have no magnetic order, and made weak magnets' moments several times too large. Its competing phases and elements may have used one too. Put on one zero, their energies agreed within 0.13 meV per atom in nine of ten, but about one magnetic run in fifty ended in another state."}, "notes": ["The moments are spins alone, and a site's is that within a sphere whose radius is about 0.4 of its atom's shortest bond.", "A label such as Ti1 counts that element's sites, in the structure's order.", "The polarisation is averaged over about 0.1 eV."], "caution": "Some of these results are doubtful; see the notes after them.", "values": {"magnetic_order": "ferrimagnetic", "kind_of_order_is_decided_in_this_method": true, "net_moment_μB_per_formula_unit": 0.46, "magnetisation_T": 0.02, "site_moments_μB": {"Ti1": 0.75, "Ti2": 0.6, "Ti3": -0.67, "Ti4": -0.58, "Ti5": 0.79, "Ti6": -0.06, "Ti7": 0.11, "Ti8": -0.23, "Ti9": -0.1}, "spin_polarisation_at_fermi_level_percent": 3, "list_of_orders": [{"order": "the ground state's order (spins opposed in all of the Ti2–Ti4 pairs at 2.95 Å)", "energy_meV_per_magnetic_atom": -6.5}, {"order": "no moments", "energy_meV_per_magnetic_atom": 0}]}, "structure": {"cell": {"a": 4.58, "b": 6.081, "c": 9.422}, "sites": [["Ti", "1a", 0, 0, 0], ["Ti", "1a", 0, 0, 0.4653], ["Ti", "1b", 0, 0.5, 0.4956], ["Ti", "1c", 0.5, 0, 0.2672], ["Ti", "1d", 0.5, 0.5, 0.7778], ["Ti", "2g", 0, 0.2281, 0.7361], ["Ti", "2g", 0, 0.2749, 0.2307], ["Ti", "2h", 0.5, 0.2303, 0.5408], ["Ti", "2h", 0.5, 0.2733, 0.0383], ["Ge", "1b", 0, 0.5, 0.9666], ["Ge", "1c", 0.5, 0, 0.8072], ["Ge", "1d", 0.5, 0.5, 0.3036]], "relaxed_in": "r²SCAN", "starting_structure": "a guess, made by putting other elements into another crystal's structure, and relaxing or resizing it with learned potentials"}, "ground_state": {"method": "r²SCAN", "program": "dft", "energy_above_hull_meV_per_atom": 74}, "notes_on_the_results": {"notes": ["By their coarse meshes of k-points, the list's energies can be several meV off.", "The crystal's relaxation moved far from the starting structure.", "Spins are opposed in all of the Ti2–Ti4 pairs at 2.95 Å and in all of the Ti2–Ti3 pairs at 3.05 Å. DFT often gives a metal weak moments that the real one lacks, so this one's may not be real.", "This is the lowest state found from three collinear starts. The list's distances and energies, per magnetic atom, are from rougher runs with fewer k-points, on the structure relaxed from parallel spins. With the two compared states relaxed and with the full k-points, this state lies 8.9 meV per magnetic atom below the state without moments. The atoms that count as magnetic here are 38% of the Ti."]}}